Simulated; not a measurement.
{"property": "how strain changes a point defect's energies", "host": "β-Ga2O3", "formula": "Ga2O3", "defect": "Mg on a site of Ga paired with Si on a site of Ga", "symbol": "Mg_Ga–Si_Ga", "method": "Plane-wave PAW DFT, in a supercell of 170 sites with one k-point away from Γ, Gaussian smearing of 0.01 eV and no symmetry, at 0 K and without vibrations, dispersion or spin–orbit coupling. Each charge starts from its own lowest site, structure and spin, which a search of many sites, rebonded shapes and random moves had found in r²SCAN and HSE06, without strain and with an older build. HSE06 relaxed the atoms to 0.005 eV/Å without strain, and to 0.01 at each strain of the series. DD-r²SCAN, r²SCAN and HSEsol each moved the atoms again, without strain. Each method has its own lattice and elastic constants, and its cutoff's middle is 510 eV in HSE06, 570 eV in DD-r²SCAN, 570 eV in r²SCAN and 570 eV in HSEsol. DD-r²SCAN is a dielectric-dependent global hybrid on r²SCAN, whose 26.5% of exact exchange is the inverse of r²SCAN's optical permittivity. G₀W₀ gives only the slope of the host's gap, on r²SCAN's orbitals and lattice and among 4×2×2 k-points, and warned that its gap or screening isn't converged. Each relaxed cell was searched for lower electronic states, with an open shell's net spin held. A strained one starts from the unstrained structure and magnetic order, so another form may come lower under strain. Dipoles come from the stress less the perfect supercell's, averaged over the defect's own symmetry. Charged formation energies have Kumagai and Oba's correction, with r²SCAN's static permittivity and its slope in the strain. Their dipoles take the band edge's own slope, in place of the program's estimated offset.", "known_error": "Against measurements, and as a share of their mean size, HSE06 missed the volumes of 12 dopants in Si, Ge, GaAs and diamond by 20% on average, the pressure shifts of 16 levels in Si, Ge, GaAs and InP by 19%, and the traceless dipoles of 6 defects in Si and diamond by 26%, with every clear sign right. Most of those levels' shifts are largely the band's own. No other host was checked, and so no oxide or nitride.", "definitions": "Strain and stress are positive in tension. The conventional cell's a lies along x and its b in the plane of x and y, and tensors are listed as xx, yy, zz, yz, xz and xy. The elastic dipole is minus the formation energy's slope in the strain, with the atoms' chemical potentials fixed. The relaxation volume is that energy's slope in the pressure, where 1 Å³ is 6.24 meV/GPa. It's the crystal's change of volume at a fixed number of sites. An atom's listed neighbours are only its nearest, and may leave out bonds that are over about a tenth longer. A charged defect's values depend on where its electrons go, and have the Fermi level tied to the valence band's top unless they name the conduction band. Where a strain splits either edge, dipoles and slopes take its mean, while the series takes the highest valence state and the lowest conduction one. Under biaxial strain the crystal is a film on the named plane with a free face, and under uniaxial stress a bar along the named direction with free sides, both by linear elasticity. The values hold only for the printed form and its copies under the host's symmetry. Any form on an unlike site or along an unlike bond wasn't strained, though it can lie close in energy and have slopes of the other sign.", "notes": ["All the methods share a supercell and k-point that needn't have the host's symmetry. Where an unpaired electron has nearly equal orbitals to choose from, that can pick one or turn the dipole.", "r²SCAN has no value for the charge +1, since its spin was shared out differently."], "host_crystal": {"space_group": "C2/m", "a_b_c_Å": {"HSE06": [12.279, 3.042, 5.808], "DD-r²SCAN": [12.163, 3.017, 5.77], "r²SCAN": [12.256, 3.04, 5.809], "HSEsol": [12.166, 3.019, 5.764]}, "β_in_HSE06_degrees": 103.8, "volume_per_atom_Å3": {"HSE06": 10.53, "DD-r²SCAN": 10.28, "r²SCAN": 10.51, "HSEsol": 10.28}, "bulk_modulus_GPa": {"HSE06": 181, "DD-r²SCAN": 197, "r²SCAN": 181, "HSEsol": 190}, "elastic_constants_in_HSE06_GPa": {"C11": 246, "C12": 127, "C13": 135, "C15": -19, "C22": 357, "C23": 81, "C25": 14, "C33": 358, "C35": 8, "C44": 52, "C46": 18, "C55": 76, "C66": 99}, "band_gap_eV": {"HSE06": 4.19, "DD-r²SCAN": 5.74, "r²SCAN": 3.02, "HSEsol": 4.31}, "gap_under_pressure_meV_per_GPa": {"HSE06": 46.3, "DD-r²SCAN": 44.7, "r²SCAN": 45.0, "HSEsol": 44.4, "G₀W₀": 53.8}, "dipole_to_add_per_unit_charge_for_the_conduction_band_in_HSE06_eV": [8.4, 7.8, 9.0, 0.0, -0.6, 0.0]}, "states": [{"charge": 1, "net_spin_μB": 1, "structure_in_HSE06": {"point_group_within_0.04_Å": "1", "in_words": "One Si has 4 O at 1.64 to 1.66 Å, and lies on a site of Ga, which in the perfect crystal has 4 neighbours at a mean 1.84 Å. One Mg has 6 O at 2.00 to 2.15 Å, and lies on a site of Ga, which in the perfect crystal has 6 neighbours at a mean 2.00 Å. The largest moments, in μB, are 0.82 on O.", "nearest_atoms_Å": ["Si -1.45 0.72 -0.36", "Mg 1.44 -0.72 0.36", "O -0.58 -0.65 -0.12", "O -1.87 0.73 -1.96", "O -0.56 2.08 -0.09", "O -2.67 0.72 0.76", "O 1.85 0.78 -0.90", "O 1.32 0.81 1.73", "O 3.40 -0.82 0.99", "O 1.30 -2.38 1.68", "O 1.73 -2.38 -0.97"]}, "Bader_charges_and_volumes_in_HSE06": "Si +3.29 e and 2.9 Å³; Mg +1.76 e and 4.6 Å³; the perfect host's Ga +2.01 e and 7.7 Å³; the perfect host's O -1.34 e and 12.4 Å³", "elastic_dipole_eV": {"HSE06": [-0.5, -0.6, -1.2, -0.6, 2.3, -0.9], "DD-r²SCAN": [-0.4, -0.3, -1.3, -0.7, 2.4, -0.8], "HSEsol": [-0.7, -0.5, -1.4, -0.7, 2.2, -0.9]}, "relaxation_volume_Å3": {"HSE06": -0.6, "DD-r²SCAN": -0.4, "HSEsol": -0.6}, "relaxation_volume_with_the_Fermi_level_at_the_conduction_band_Å3": {"HSE06": 6.8, "DD-r²SCAN": 6.7, "HSEsol": 6.5}, "slopes_of_the_formation_energy": {"meV_per_%_of_biaxial_strain": {"(0 0 1)": {"HSE06": 1, "DD-r²SCAN": -5, "HSEsol": 0}}, "meV_per_%_of_strain_under_uniaxial_stress": {"[1 0 0]": {"HSE06": -8, "DD-r²SCAN": -9, "HSEsol": -7}}}}, {"charge": 0, "net_spin_μB": 0, "structure_in_HSE06": {"point_group_within_0.1_Å": "1", "in_words": "One Si has 4 O at 1.63 to 1.66 Å, and lies on a site of Ga, which in the perfect crystal has 4 neighbours at a mean 1.84 Å. One Mg has 6 O at 2.01 to 2.14 Å, and lies on a site of Ga, which in the perfect crystal has 6 neighbours at a mean 2.00 Å.", "nearest_atoms_Å": ["Si -1.47 0.75 -0.33", "Mg 1.46 -0.75 0.33", "O -0.61 -0.61 -0.07", "O -1.89 0.76 -1.92", "O -0.58 2.11 -0.06", "O -2.69 0.77 0.80", "O 1.79 -2.33 -0.87", "O 1.85 0.82 -0.88", "O 3.41 -0.76 1.06", "O 1.29 -2.34 1.75", "O 1.31 0.83 1.75"]}, "Bader_charges_and_volumes_in_HSE06": "Si +3.29 e and 2.9 Å³; Mg +1.76 e and 4.6 Å³", "elastic_dipole_eV": {"HSE06": [-1.2, -2.2, -3.4, -0.2, 1.5, -0.3], "DD-r²SCAN": [-1.4, -2.1, -3.6, -0.2, 1.5, -0.3], "r²SCAN": [-1.4, -2.2, -3.6, -0.2, 1.3, -0.3], "HSEsol": [-1.3, -2.0, -3.4, -0.2, 1.4, -0.3]}, "relaxation_volume_Å3": {"HSE06": -1.8, "DD-r²SCAN": -1.7, "r²SCAN": -1.9, "HSEsol": -1.7}, "slopes_of_the_formation_energy": {"meV_per_%_of_biaxial_strain": {"(0 0 1)": {"HSE06": 11, "DD-r²SCAN": 10, "r²SCAN": 12, "HSEsol": 10}}, "meV_per_%_of_strain_under_uniaxial_stress": {"[1 0 0]": {"HSE06": -10, "DD-r²SCAN": -9, "r²SCAN": -9, "HSEsol": -8}}}}], "levels": [{"transition": "(+1/0)", "above_the_valence_band_eV": {"HSE06": 0.49, "DD-r²SCAN": 1.25, "HSEsol": 0.4}, "growth_of_its_distance_from_the_valence_band_meV_per_GPa": {"HSE06": -7, "DD-r²SCAN": -8, "HSEsol": -7}, "growth_of_its_distance_from_the_conduction_band_meV_per_GPa": {"HSE06": 54, "DD-r²SCAN": 53, "HSEsol": 51}}], "agreement_of_the_methods": "Each of the defect's volumes and slopes has 3 to 4 methods. Of the 7 that aren't close to zero, they agree on every sign, and their range is a median 13% of the largest size. They agree on the order of the charges' volumes.", "series_in_HSE06": {"hydrostatic_pressure": {"volume_change_%": [-1.5, 0.0, 1.5], "pressure_GPa": [2.8, 0.0, -2.63], "band_gap_eV": [4.316, 4.19, 4.065], "charge_+1": {"change_in_formation_energy_meV": [-14, 0, 7], "the_same_at_the_conduction_band_meV": [112, 0, -118], "mean_distance_from_Si_to_its_4_nearest_O_Å": [1.644, 1.648, 1.651], "mean_distance_from_Mg_to_its_6_nearest_O_Å": [2.065, 2.078, 2.092]}, "charge_0": {"change_in_formation_energy_meV": [-34, 0, 28], "mean_distance_from_Si_to_its_4_nearest_O_Å": [1.644, 1.647, 1.65], "mean_distance_from_Mg_to_its_6_nearest_O_Å": [2.068, 2.081, 2.095]}, "(+1/0)_above_the_valence_band_eV": [0.47, 0.49, 0.51]}, "biaxial_strain_on_(0 0 1)": {"strain_%": [-2.0, -1.0, 0.0, 1.0, 2.0], "stress_GPa": [-7.17, -3.62, 0.0, 3.62, 7.17], "volume_change_per_unit_strain": 1.39, "band_gap_eV": [4.386, 4.293, 4.19, 4.038, 3.861], "rise_of_the_valence_top_beyond_its_mean_slope_meV": [-2, -1, 0, 41, 98], "charge_+1": {"change_in_formation_energy_meV": [-8, -4, 0, 40, 86], "the_same_at_the_conduction_band_meV": [188, 99, 0, -112, -243], "mean_distance_from_Si_to_its_4_nearest_O_Å": [1.642, 1.645, 1.648, 1.651, 1.653], "mean_distance_from_Mg_to_its_6_nearest_O_Å": [2.051, 2.064, 2.078, 2.093, 2.108]}, "charge_0": {"change_in_formation_energy_meV": [-30, -14, 0, 8, 7], "mean_distance_from_Si_to_its_4_nearest_O_Å": [1.642, 1.644, 1.647, 1.65, 1.652], "mean_distance_from_Mg_to_its_6_nearest_O_Å": [2.053, 2.067, 2.081, 2.096, 2.112]}, "(+1/0)_above_the_valence_band_eV": [0.468, 0.48, 0.49, 0.458, 0.41]}, "uniaxial_stress_along_[1 0 0]": {"strain_%": [-1.0, 0.0, 1.0], "stress_GPa": [-1.6, 0.0, 1.59], "volume_change_per_unit_strain": 0.39, "band_gap_eV": [4.221, 4.19, 4.157], "charge_+1": {"change_in_formation_energy_meV": [7, 0, -6], "the_same_at_the_conduction_band_meV": [38, 0, -39], "mean_distance_from_Si_to_its_4_nearest_O_Å": [1.647, 1.648, 1.648], "mean_distance_from_Mg_to_its_6_nearest_O_Å": [2.075, 2.078, 2.082]}, "charge_0": {"change_in_formation_energy_meV": [9, 0, -11], "mean_distance_from_Si_to_its_4_nearest_O_Å": [1.646, 1.647, 1.647], "mean_distance_from_Mg_to_its_6_nearest_O_Å": [2.078, 2.081, 2.085]}, "(+1/0)_above_the_valence_band_eV": [0.492, 0.49, 0.485]}}, "run_times": ["HSE06 relaxation and search for lower states of the perfect supercell, in the DFT code (170 atoms): 29 s on one H200.", "HSE06 relaxation and search for lower states, in the DFT code, 2 runs (170 atoms): 33 to 39 s each on one H100.", "HSE06 relaxations and searches for lower states under strain of the perfect supercell, in the DFT code, 2 runs (170 atoms): 53 to 57 s each on one H200.", "HSE06 relaxations and searches for lower states under strain of the perfect supercell, in the DFT code (170 atoms): 91 s on one H100.", "HSE06 relaxations and searches for lower states under strain, in the DFT code, 2 runs (170 atoms): 211 to 246 s each on one H100.", "DD-r²SCAN relaxation and search for lower states of the perfect supercell, in the DFT code (170 atoms): 42 s on one H200.", "DD-r²SCAN relaxation and search for lower states, in the DFT code, 2 runs (170 atoms): 43 to 52 s each on one H100.", "r²SCAN relaxation and search for lower states of the perfect supercell, in the DFT code (170 atoms): 139 s on 8 vCPUs (AMD EPYC).", "r²SCAN relaxation and search for lower states, in the DFT code, 2 runs (170 atoms): 273 to 826 s each on 8 vCPUs (AMD EPYC 9755).", "HSEsol relaxation and search for lower states of the perfect supercell, in the DFT code (170 atoms): 41 s on one H100.", "HSEsol relaxation and search for lower states, in the DFT code, 2 runs (170 atoms): 46 to 49 s each on one H100."]}